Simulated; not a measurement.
{"material": "R-3m YOF(0001) on F-43m CuCl(111)A", "family": "junctions of semiconductors and insulators", "design": {"substrate": "CuCl", "film": "YOF", "fit": 1}, "method": "One abrupt interface between two stoichiometric slabs in vacuum, at 0 K, with the film strained to the substrate. Indices are on the axes of each space group's standard setting. Each crystal was relaxed beforehand in r²SCAN+rVV10 in VASP. The learned potential PET-MAD ranked its faces and endings, and with D3 chose the arrangement, and but for magnetic metals and some other magnets set the film's thinning and inner displacements and each slab's far face, which DFT holds as they are. r²SCAN+rVV10 in our DFT code (PAW, 480 eV, dipole correction) relaxed up to 6 Å on each side of the interface, and the same atoms of each slab alone, for up to three pairs of endings. The values are those of the pair with the highest work of separation less the cost of its two cuts, which is the potential's less what the bare slabs gain in DFT. Band edges are those of the unstrained bulk crystals in HSE06, plus any spin–orbit shift from r²SCAN in VASP, lined up by the atoms' potentials in each slab's middle, and followed to the interface along any field there.", "check_against_measurements": {"summary": "The valence offsets were compared with published measurements on 103 pairs, whatever face was measured, and the conduction offsets on 40, many of them derived from measured gaps. They were 0.91 and 0.93 eV off (root mean square). Half of the valence offsets were within 0.38 eV, but 19 missed by over 1 eV, and the worst by 3.9 eV. Sorted afterwards, those with a face that is said to be made neutral by a partly filled plane, or with a warning of a field, did no better than predicting no change, and those with a gap of over 6 eV were about 1.2 eV off. The work and the dipole are unchecked. About a fifth of the library was added after this comparison: most of its magnets, ordered alloys and semimetals, every crystal of over 24 atoms, and those with Pr, Nd or a noble gas.", "properties": {"valence offset": {"bar": "missed, with a mean error in a change of 0.92 eV, against a bar of 0.35 and 1.76 for predicting no change", "least_change_taken_as_resolved": "0.95 eV"}, "conduction offset": {"bar": "missed, with a mean error in a change of 0.70 eV, against a bar of 0.35 and 1.42 for predicting no change", "least_change_taken_as_resolved": "0.95 eV"}}}, "known_limit": "Our DFT code often warns that a k-mesh, which is shifted off Γ, lacks the crystal's symmetry. For 107 bulk crystals with that warning, the HSE06 gaps were within 0.1 eV of VASP's. Its effect on the slabs is untested.", "warnings": ["Nothing tests how far the two crystals would react in time, or whether this interface could be grown. Other faces, endings or oxygen contents can give very different values."], "caution": "Some of these results are doubtful; see the notes after them.", "substrate": {"formula": "CuCl", "space_group": "F-43m", "lattice_lengths_A": [5.329, 5.329, 5.329], "face": "(111)A", "cells_in_the_ending": 4, "outer_planes_before_relaxing": "Cu₃, Cl₄ at 0.8 Å", "on_the_relaxed_bare_face": "each element's outermost atom lies at a depth of 0.0 Å for Cl and 0.3 Å for Cu", "hse06_gap_eV": 2.36, "r2scan_rvv10_gap_without_spin_orbit_coupling_eV": 0.94, "spin_orbit_coupling_included": true, "bare_ionisation_energy_eV": 5.76, "bare_electron_affinity_eV": 3.4}, "film": {"formula": "YOF", "space_group": "R-3m", "lattice_lengths_A": [3.786, 3.786, 18.832], "face": "(0001)", "cells_in_the_ending": 1, "outer_planes_before_relaxing": "F, Y at 1.0 Å, O at 1.6 Å", "on_the_relaxed_bare_face": "each element's outermost atom lies at a depth of 0.0 Å for F, 1.1 Å for Y and 1.6 Å for O", "note": "The lattice lengths are the unstrained crystal's, and the bare levels the strained film's.", "hse06_gap_eV": 6.66, "r2scan_rvv10_gap_without_spin_orbit_coupling_eV": 5.47, "spin_orbit_coupling_included": true, "bare_ionisation_energy_eV": 7.57, "bare_electron_affinity_eV": 0.91}, "fit": "4 cells of YOF(0001) on 4 of CuCl(111)A, with [11-20] along [10-1], in 49.2 Å² and 136 atoms; the film is strained by −0.5% and −0.5% in the plane and +0.6% along its normal", "values": {"valence_offset_eV": -2.19, "conduction_offset_eV": 2.1, "work_of_separation_J_per_m2": 0.46, "shortest_distance_across_A": 2.32, "interface_dipole_eV": -0.39, "alignment": "straddling (type I), with the lower conduction edge in CuCl and the higher valence edge in CuCl"}, "standard_errors": {}, "definitions": {"valence_offset_eV": "The film's valence edge less the substrate's.", "conduction_offset_eV": "The film's conduction edge less the substrate's.", "work_of_separation_J_per_m2": "The energy to part the interface into two relaxed slabs, with the film still strained.", "shortest_distance_across_A": "The shortest distance between an atom of the substrate and one of the film.", "interface_dipole_eV": "How far joining raises the film's levels against the substrate's, from where a common vacuum level puts them."}, "search": ["the learned potential PET-MAD, with D3's dispersion, relaxed 32 placings of 2 pairs of endings, and has a work of separation of 0.46 J/m² for this one", "CuCl(111)A is made neutral by a partly filled outer plane, and ends, before relaxing and in 4 cells of its face, in Cu₃, Cl₄ at 0.8 Å", "YOF ends, before relaxing and in one cell of its face, in F, Y at 1.0 Å, O at 1.6 Å"], "other_endings": ["in the same DFT with CuCl ending in Cl, Cu₄ at 2.3 Å, which ranks 0.53 J/m² behind: valence offset −0.52 eV, conduction offset +3.78 eV, dipole +0.40 eV and work of separation 0.15 J/m², with a bare ionisation energy of 6.64 eV for CuCl and F–Cl nearest across (its joined cell's furthest atom, of Cl, moved 1.94 Å; less sure, for a rearranged joined cell and a rearranged bare slab)"], "bonding": "shortest distance across 2.32 Å (F–Cu, the film's atom first); contacts within 1.17 times their covalent radii and 0.7 Å of both atoms' shortest: Y–Cl 6.1 per nm² at 3.35–3.38 Å", "structure": {"cell_A": [[7.537, 0.0, 0.0], [-3.768, 6.527, 0.0], [0.0, 0.0, 56.0]], "symbols": "Cu Cl Cl Cl Cl Cu Cu Cu Cu Cl Cl Cl Cl Cu Cu Cu Cu Cl Cl Cl Cl Cu Cu Cu Cu Cl Cl Cl Cl Cu Cu Cu Cu Cl Cl Cl Cl Cu Cu Cu Cu Cl Cl Cl Cl Cu Cu Cu Cu Cl Cl Cl Cl Cu Cu Cu Cu Cl Cl Cl Cl Cu Cu Cu F Y O O Y F F Y O O Y F F Y O O Y F F Y O O Y F F Y O O Y F F Y O O Y F F Y O O Y F F Y O O Y F F Y O O Y F F Y O O Y F F Y O O Y F F Y O O Y F", "substrate_atoms": 64, "positions_from_the_learned_potential_A": [[-0.72, 6.25, 7.47], [0.32, 4.44, 7.7], [1.87, 1.45, 7.06], [3.91, 4.38, 7.16], [5.86, 1.17, 7.26], [2.31, 5.63, 8.32], [3.94, 2.14, 7.8], [-2.58, 5.24, 8.83], [0.2, 1.12, 8.55], [1.88, 5.5, 10.63], [3.61, 2.29, 10.25], [-1.68, 5.34, 10.8], [-0.03, 2.17, 10.58], [-3.62, 6.44, 10.9], [5.46, 2.91, 11.34], [4.16, 0.5, 11.42], [1.82, 3.32, 11.3], [0.0, 0.0, 13.59], [5.65, 3.26, 13.59], [-0.0, 6.53, 13.59], [1.88, 3.26, 13.59], [1.88, 1.09, 14.36], [-0.0, 4.35, 14.36], [5.65, 1.09, 14.36], [3.77, 4.35, 14.36], [1.88, 1.09, 16.66], [-0.0, 4.35, 16.66], [5.65, 1.09, 16.66], [3.77, 4.35, 16.66], [3.77, 2.18, 17.43], [1.88, 5.44, 17.43], [0.0, 2.18, 17.43], [-1.88, 5.44, 17.43], [3.77, 2.18, 19.74], [1.88, 5.44, 19.74], [0.0, 2.18, 19.74], [-1.88, 5.44, 19.74], [5.65, 3.26, 20.51], [3.77, 6.53, 20.51], [1.88, 3.26, 20.51], [-0.0, 6.53, 20.51], [5.65, 3.26, 22.82], [3.77, 6.53, 22.82], [1.88, 3.26, 22.82], [-0.0, 6.53, 22.82], [-0.0, 4.35, 23.59], [1.88, 1.09, 23.59], [3.77, 4.35, 23.59], [5.65, 1.09, 23.59], [-0.04, 4.33, 25.86], [2.01, 1.06, 25.88], [3.77, 4.39, 25.87], [5.77, 1.04, 25.9], [1.89, 5.29, 26.77], [4.24, 2.38, 26.86], [-1.76, 5.4, 26.88], [0.31, 2.19, 26.8], [1.47, 5.7, 28.98], [3.41, 2.26, 28.95], [-2.8, 5.84, 28.94], [-0.44, 2.29, 28.95], [-2.0, 3.8, 28.93], [-0.65, 6.15, 29.07], [1.54, 3.46, 28.79], [-2.38, 5.64, 48.94], [3.27, 0.2, 47.87], [1.39, 1.29, 47.29], [3.27, 0.2, 45.6], [5.16, 1.29, 45.03], [-2.38, 5.64, 43.97], [-0.49, 4.55, 42.61], [-2.38, 5.64, 41.56], [3.27, 0.2, 40.99], [-2.38, 5.64, 39.27], [3.27, 0.2, 38.71], [1.39, 1.29, 37.65], [3.28, 0.19, 36.26], [5.16, 1.29, 35.22], [-2.38, 5.64, 34.65], [-0.49, 4.55, 32.95], [-2.39, 5.64, 32.41], [3.25, 0.16, 31.26], [1.39, 5.64, 48.94], [7.04, 0.2, 47.87], [5.16, 1.29, 47.29], [7.04, 0.2, 45.6], [1.39, 1.29, 45.03], [1.39, 5.64, 43.97], [3.27, 4.55, 42.61], [1.39, 5.64, 41.56], [7.04, 0.2, 40.99], [1.39, 5.64, 39.27], [7.04, 0.2, 38.71], [5.16, 1.29, 37.65], [7.04, 0.2, 36.27], [1.39, 1.29, 35.23], [1.4, 5.64, 34.64], [3.28, 4.53, 32.95], [1.4, 5.64, 32.39], [7.04, 0.2, 31.41], [-0.49, 2.38, 48.94], [1.39, 3.46, 47.87], [-0.49, 4.55, 47.29], [1.39, 3.46, 45.6], [3.27, 4.55, 45.03], [-0.49, 2.38, 43.97], [1.39, 1.29, 42.61], [-0.49, 2.38, 41.56], [1.39, 3.46, 40.99], [-0.49, 2.38, 39.27], [1.39, 3.46, 38.71], [-0.49, 4.55, 37.65], [1.38, 3.47, 36.26], [3.27, 4.55, 35.23], [-0.49, 2.37, 34.64], [1.41, 1.3, 32.95], [-0.49, 2.36, 32.39], [1.4, 3.47, 31.29], [3.28, 2.38, 48.94], [5.16, 3.46, 47.87], [3.27, 4.55, 47.29], [5.16, 3.46, 45.6], [-0.5, 4.55, 45.03], [3.27, 2.38, 43.97], [5.16, 1.29, 42.61], [3.27, 2.38, 41.56], [5.16, 3.46, 40.99], [3.27, 2.38, 39.27], [5.16, 3.46, 38.71], [3.27, 4.55, 37.65], [5.17, 3.46, 36.26], [-0.49, 4.55, 35.22], [3.27, 2.38, 34.66], [5.14, 1.3, 32.93], [3.27, 2.38, 32.39], [5.18, 3.5, 31.26]], "relaxed_positions_A": [[-0.72, 6.25, 7.47], [0.32, 4.44, 7.7], [1.87, 1.45, 7.06], [3.91, 4.38, 7.16], [5.86, 1.17, 7.26], [2.31, 5.63, 8.32], [3.94, 2.14, 7.8], [-2.58, 5.24, 8.83], [0.2, 1.12, 8.55], [1.88, 5.5, 10.63], [3.61, 2.29, 10.25], [-1.68, 5.34, 10.8], [-0.03, 2.17, 10.58], [-3.62, 6.44, 10.9], [5.46, 2.91, 11.34], [4.16, 0.5, 11.42], [1.82, 3.32, 11.3], [0.0, 0.0, 13.59], [5.65, 3.26, 13.59], [0.0, 6.53, 13.59], [1.88, 3.26, 13.59], [1.88, 1.09, 14.36], [0.0, 4.35, 14.36], [5.65, 1.09, 14.36], [3.77, 4.35, 14.36], [1.88, 1.09, 16.66], [0.0, 4.35, 16.66], [5.65, 1.09, 16.66], [3.77, 4.35, 16.66], [3.77, 2.18, 17.43], [1.88, 5.44, 17.43], [0.0, 2.18, 17.43], [-1.88, 5.44, 17.43], [3.77, 2.18, 19.74], [1.88, 5.44, 19.74], [0.0, 2.18, 19.74], [-1.88, 5.44, 19.74], [5.65, 3.26, 20.51], [3.77, 6.53, 20.51], [1.88, 3.26, 20.51], [0.0, 6.53, 20.51], [5.65, 3.26, 22.82], [3.77, 6.53, 22.82], [1.88, 3.26, 22.82], [0.0, 6.53, 22.82], [0.0, 4.35, 23.59], [1.88, 1.09, 23.59], [3.77, 4.35, 23.59], [5.65, 1.09, 23.59], [-0.06, 4.34, 25.87], [2.02, 1.08, 25.9], [3.76, 4.38, 25.88], [5.78, 1.03, 25.91], [1.88, 5.27, 26.79], [4.21, 2.34, 26.86], [-1.81, 5.41, 26.87], [0.29, 2.19, 26.8], [1.46, 5.71, 29.0], [3.42, 2.26, 28.98], [-2.84, 5.86, 28.98], [-0.45, 2.31, 28.97], [-2.02, 3.82, 28.88], [-0.68, 6.15, 29.02], [1.54, 3.45, 28.77], [-2.37, 5.65, 48.89], [3.28, 0.2, 47.81], [1.4, 1.29, 47.24], [3.28, 0.2, 45.55], [5.16, 1.29, 44.98], [-2.37, 5.64, 43.92], [-0.49, 4.55, 42.56], [-2.37, 5.64, 41.5], [3.28, 0.2, 40.94], [-2.37, 5.64, 39.22], [3.28, 0.2, 38.66], [1.39, 1.29, 37.6], [3.28, 0.2, 36.24], [5.16, 1.29, 35.18], [-2.38, 5.64, 34.62], [-0.49, 4.55, 32.92], [-2.39, 5.65, 32.36], [3.26, 0.17, 31.27], [1.4, 5.65, 48.89], [7.05, 0.2, 47.81], [5.16, 1.29, 47.24], [7.05, 0.2, 45.55], [1.39, 1.29, 44.98], [1.39, 5.64, 43.92], [3.28, 4.55, 42.56], [1.39, 5.64, 41.5], [7.05, 0.2, 40.94], [1.39, 5.64, 39.22], [7.05, 0.2, 38.66], [5.16, 1.29, 37.6], [7.05, 0.2, 36.24], [1.4, 1.29, 35.18], [1.4, 5.64, 34.61], [3.28, 4.53, 32.93], [1.41, 5.64, 32.35], [7.04, 0.21, 31.41], [-0.49, 2.38, 48.89], [1.39, 3.47, 47.81], [-0.49, 4.55, 47.24], [1.4, 3.47, 45.55], [3.28, 4.55, 44.98], [-0.49, 2.38, 43.92], [1.39, 1.29, 42.56], [-0.49, 2.38, 41.5], [1.39, 3.47, 40.94], [-0.49, 2.38, 39.22], [1.39, 3.47, 38.66], [-0.49, 4.55, 37.6], [1.39, 3.47, 36.24], [3.28, 4.55, 35.19], [-0.49, 2.37, 34.6], [1.41, 1.3, 32.92], [-0.49, 2.37, 32.35], [1.4, 3.47, 31.29], [3.28, 2.38, 48.89], [5.16, 3.47, 47.81], [3.28, 4.55, 47.24], [5.16, 3.47, 45.55], [-0.49, 4.55, 44.98], [3.28, 2.38, 43.92], [5.16, 1.29, 42.56], [3.28, 2.38, 41.5], [5.16, 3.47, 40.94], [3.28, 2.38, 39.22], [5.16, 3.47, 38.66], [3.28, 4.55, 37.6], [5.17, 3.47, 36.24], [-0.49, 4.55, 35.18], [3.28, 2.38, 34.62], [5.14, 1.3, 32.91], [3.28, 2.38, 32.35], [5.19, 3.5, 31.27]], "largest_force_eV_per_A": 0.034}, "notes_on_the_results": {"warnings": ["CuCl's bare levels, and so the dipole, are those of its partly filled plane, and may be far from a real surface's. So may the line-up, where the crystals hardly bond."]}, "run_times": ["structure search with the learned potential PET-MAD and D3 (136 atoms): 416 s on 16 vCPUs (AMD EPYC).", "r²SCAN+rVV10 potentials and edges of a bulk crystal in our DFT code, 2 runs (2 to 6 atoms): 4 to 11 s each on 16 vCPUs (AMD EPYC).", "HSE06 band edges of a bulk crystal in our DFT code, 2 runs (2 to 6 atoms): 5 to 9 s each on 16 vCPUs (AMD EPYC).", "r²SCAN+rVV10 relaxation of a slab in our DFT code, 5 runs (64 to 136 atoms): 77 to 1,081 s each on 16 vCPUs (AMD EPYC, Intel Xeon).", "r²SCAN+rVV10 single point of a slab in our DFT code, 5 runs (64 to 136 atoms): 31 to 279 s each on 16 vCPUs (AMD EPYC)."]}